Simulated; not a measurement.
{"formula": "Ti4PdSi", "space_group": "P4/mcc", "property": "Bader charges", "method": {"name": "r²SCAN, with Bader's analysis of the density", "program": "our DFT code", "known_error": "In our tests on over 100 crystals, our DFT code's and VASP's mean charges of an element differed by 0.01 e in the median, and by about 0.3 e at most, in perchlorates, where our DFT code's match a calculation with all the electrons."}, "notes": ["A Bader charge is not an oxidation state: in a salt it's usually smaller, and in an alloy it also counts how the atoms share the space.", "Our own script averages the atoms' charges, and gives any maximum of the density on a bond between two like atoms of a non-metal or metalloid to those atoms.", "Electrons between the atoms, as in an electride, count as an atom's unless the density has a maximum there.", "The remaining notes are on the crystal's structure and ground state.", "r²SCAN can give a metal moments that are too large, or that the real one lacks, and can choose the wrong order."], "structure": {"cell": {"a": 6.193, "c": 5.09}, "sites": [["Ti", "8m", 0.1613, 0.3499, 0], ["Pd", "2a", 0, 0, 0.25], ["Si", "2c", 0.5, 0.5, 0.25]], "relaxed_in": "r²SCAN", "starting_structure": "a guess, made by putting other elements into a known structure and scaling its cell"}, "values": {"mean_charges_e": {"Ti": 0.86, "Pd": -1.62, "Si": -1.83}, "mean_basin_volumes_Å3": {"Ti": 13.7, "Pd": 21.7, "Si": 21.1}}, "ground_state": {"method": "r²SCAN", "program": "our DFT code", "energy_above_hull_meV_per_atom": 90, "magnetic_order": "antiferromagnetic"}, "run_times": {"this_property": ["Our DFT code, r²SCAN single point with Bader charges (12 atoms, 432 k-points, spin-polarised): 55 s on 16 vCPUs (Intel Xeon)."]}}